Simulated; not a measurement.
{"formula": "Ag6TeO6", "space_group": "R-3", "property": "Seebeck coefficient against doping and temperature", "of": {"carriers": "electrons"}, "method": {"name": "Boltzmann equation at a constant relaxation time, on r²SCAN's bands with spin–orbit coupling", "program": "The DFT code and BoltzTraP2 26.3.1", "known_error": "In our tests on 18 doped crystals with gaps under 1 eV in r²SCAN, it missed 76 measured coefficients by 24 μV/K in the median, and nine in ten by under 100."}, "notes": ["BoltzTraP2 interpolated the bands from 277 k-points that symmetry leaves distinct, and misses further points near the edges by about 1 meV.", "The undoped values hang on the gap, and the coefficient above all on the assumption that electrons and holes have the same relaxation time. At 300 K they hold only for a perfect crystal, since a real one's defects can outnumber so few carriers.", "Each mass is that of one parabolic band with as many electrons and the same conductivity or Seebeck coefficient. Those are of the electrons alone, and count the undoped crystal's own among them.", "The values without an axis are for grains of all orientations side by side.", "While one sign of carrier conducts, the coefficient depends on how the relaxation time changes with energy, and not on its length. The second set of values has scattering in proportion to the density of states, which in doped crystals missed measurements by more, nearly always falling short, and sometimes had the wrong sign.", "The highest power factor is sought among the dopings of 10¹⁷ to 10²¹ per cm³ that give the coefficient the carriers' own sign, and leave the Fermi level within 0.5 eV of the gap.", "Doping only moves the Fermi level in the static crystal's bands, which is crude at 10²¹ per cm³. Phonon drag and polarons are left out, and whether the crystal can be so doped or so heated isn't calculated.", "The remaining notes are on the crystal's structure and ground state.", "r²SCAN puts Cu's and Ag's filled d levels too high, so such a compound's gap is typically 0.8 to 1.5 eV too narrow, and can close."], "caution": "Some of these results are doubtful; see the notes after them.", "structure": {"cell": {"a": 10.262, "c": 6.113}, "sites": [["Ag", "18f", 0.0878, 0.277, 0.6272], ["Te", "3a", 0, 0, 0], ["O", "18f", 0.0869, 0.1768, 0.1897]], "relaxed_in": "r²SCAN", "starting_structure": "a guess, made by putting other elements into another crystal's structure, and relaxing or resizing it with learned potentials"}, "values": {"net_doping_per_cm3": [1e+18, 1e+19, 1e+20, 1e+21], "seebeck_coefficient_microvolt_per_K": {"300 K": [-424, -232, -79, null], "600 K": [-222, -285, -140, null], "900 K": [-160, -184, -176, null]}, "seebeck_coefficient_with_scattering_by_density_of_states_microvolt_per_K": {"300 K": [-374, -188, -53, null], "600 K": [-341, -262, -102, null], "900 K": [-246, -232, -138, null]}, "seebeck_coefficient_by_axis_microvolt_per_K": {"a": {"300 K": [-423, -232, -79, null], "600 K": [-213, -283, -139, null], "900 K": [-151, -177, -175, null]}, "c": {"300 K": [-425, -233, -80, null], "600 K": [-247, -290, -141, null], "900 K": [-187, -205, -179, null]}}, "conductivity_over_relaxation_time_1e18_per_ohm_m_s": {"300 K": [0.048, 0.48, 4.6, null], "600 K": [0.23, 0.53, 4.6, null], "900 K": [1.3, 1.5, 4.6, null]}, "conductivity_over_relaxation_time_by_axis_1e18_per_ohm_m_s": {"a": {"300 K": [0.053, 0.53, 5.1, null], "600 K": [0.25, 0.58, 5.0, null], "900 K": [1.4, 1.6, 5.1, null]}, "c": {"300 K": [0.038, 0.37, 3.7, null], "600 K": [0.17, 0.41, 3.6, null], "900 K": [0.99, 1.1, 3.7, null]}}, "undoped_seebeck_coefficient_microvolt_per_K": {"300 K": -316, "600 K": -190, "900 K": -157}, "undoped_seebeck_coefficient_with_scattering_by_density_of_states_microvolt_per_K": {"300 K": -687, "600 K": -351, "900 K": -247}, "undoped_seebeck_coefficient_by_axis_microvolt_per_K": {"a": {"300 K": -310, "600 K": -180, "900 K": -147}, "c": {"300 K": -336, "600 K": -220, "900 K": -184}}, "undoped_conductivity_over_relaxation_time_1e18_per_ohm_m_s": {"300 K": 0.0014, "600 K": 0.21, "900 K": 1.3}, "undoped_conductivity_over_relaxation_time_by_axis_1e18_per_ohm_m_s": {"a": {"300 K": 0.0016, "600 K": 0.23, "900 K": 1.4}, "c": {"300 K": 0.0011, "600 K": 0.16, "900 K": 0.97}}, "undoped_carriers_of_each_sign_per_cm3": {"300 K": 2.3e+16, "600 K": 3.5e+18, "900 K": 2.3e+19}, "fermi_level_above_the_conduction_band_bottom_eV": {"300 K": [-0.06, 0.01, 0.13, null], "600 K": [-0.11, -0.05, 0.11, null], "900 K": [-0.06, -0.05, 0.08, null]}, "conductivity_mass_in_electron_masses": {"300 K": [0.59, 0.59, 0.61, null], "600 K": [0.6, 0.6, 0.62, null], "900 K": [0.62, 0.62, 0.63, null]}, "seebeck_mass_in_electron_masses": {"300 K": [0.58, 0.58, 0.59, null], "600 K": [0.59, 0.59, 0.6, null], "900 K": [0.6, 0.6, 0.6, null]}, "highest_power_factor_over_relaxation_time_1e10_W_per_m_K2_s": {"300 K": 3.2, "600 K": 9.0, "900 K": 16}, "doping_at_that_power_factor_per_cm3": {"300 K": 4e+19, "600 K": 1e+20, "900 K": 2e+20}, "seebeck_coefficient_at_that_power_factor_microvolt_per_K": {"300 K": -131, "600 K": -130, "900 K": -126}, "gap_of_these_bands_eV": 0.42}, "ground_state": {"method": "r²SCAN", "program": "dft", "energy_above_hull_meV_per_atom": 0, "magnetic_order": "none"}, "notes_on_the_results": {"notes": ["The undoped crystal's own electrons and holes change the coefficient by 10 μV/K or more up to 10¹⁹ per cm³ at 600 K and up to 10¹⁹ at 900 K, and the second set's often at heavier doping and lower temperature too. Those values hang on the gap, and on giving electrons and holes the same relaxation time. r²SCAN usually makes a gap too narrow. HSE06 gives these bands a gap of 1.20 eV.", "The bands have a gap of 0.42 eV, against a gap of 0.43 eV without spin–orbit coupling.", "Within 0.3 eV of their bottom, the conduction bands have minima at Γ (one valley).", "A null Seebeck coefficient at one doping is where the Fermi level would lie over 0.5 eV beyond the gap, which wasn't calculated.", "The remaining notes are on the crystal's structure and ground state.", "The crystal's relaxation moved far from the starting structure."]}, "run_times": {"this_property": ["r²SCAN+SOC single point with band energies, 4 runs (13 atoms, 5×5×5 k-mesh): from 13 s (bands at 27 k-points) to 40 s (bands at 125 k-points) on 16 vCPUs (AMD EPYC), summing to 91 s.", "BoltzTraP2, band interpolation and Boltzmann transport (13 atoms, 7 bands, 277 irreducible k-points): 6 s on 4 vCPUs (Intel Xeon).", "BoltzTraP2, band interpolation and search for valleys (13 atoms, 7 bands, 277 irreducible k-points): 3 s on 4 vCPUs (Intel Xeon).", "Together these used 25 vCPU-minutes."]}}